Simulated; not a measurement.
{"formula": "Sc8Ni2Ir", "space_group": "C2/m", "property": "plasma frequency and Fermi velocity", "method": {"name": "r²SCAN", "program": "The DFT code and BoltzTraP2 26.3.1", "known_error": "In our tests on 28 metals, its plasma frequencies missed the measured ones by 13% in the median and were mostly too high, most of all in the magnets Fe and FeSn, at 1.7 and 2.6 times the measured."}, "notes": ["BoltzTraP2 interpolated the bands from 783 irreducible k-points. The sums over the Fermi surface are at 300 K, without spin–orbit coupling. The plasma frequency is Drude's, unscreened. All electrons are taken to have one mean free path λ, which isn't calculated. Correlations that make electrons heavier are left out."], "structure": {"cell": {"a": 15.691, "b": 4.68, "c": 6.246, "beta": 109.2}, "sites": [["Sc", "4i", 0.0979, 0, 0.4514], ["Sc", "4i", 0.1719, 0, 0.9739], ["Sc", "4i", 0.3047, 0, 0.6916], ["Sc", "4i", 0.4666, 0, 0.2079], ["Ni", "4i", 0.3182, 0, 0.3063], ["Ir", "2a", 0, 0, 0]], "relaxed_in": "r²SCAN", "starting_structure": "a guess, made by putting other elements into another crystal's structure, and relaxing or resizing it with learned potentials"}, "values": {"plasma_frequency_eV": 1.82, "rms_fermi_velocity_1e5_m_per_s": 1.77, "resistivity_times_mean_free_path_1e-16_ohm_m2": 29.1, "lowest_plasma_frequency_eV": 1.31, "highest_plasma_frequency_eV": 2.28, "resistivity_times_mean_free_path_along_best_axis_1e-16_ohm_m2": 18.9, "resistivity_times_mean_free_path_along_worst_axis_1e-16_ohm_m2": 51.8}, "ground_state": {"method": "r²SCAN", "program": "dft", "energy_above_hull_meV_per_atom": 0, "magnetic_order": "none"}, "notes_on_the_results": {"notes": ["The plasma frequency is 2.28 eV along b, 1.73 at 3° from c and 1.31 at 3° from the normal to the bc plane, with a root mean square of 1.82. On their own k-mesh, these sums have 0.79 states per eV and atom at the Fermi level.", "The resistivity times λ is 18.9 × 10⁻¹⁶ Ω m² along b, 32.3 along c and 51.8 normal to the bc plane, with a harmonic mean of 29.1."]}, "run_times": {"this_property": ["r²SCAN single point with band energies, 5 runs (11 atoms, 243 k-points): from 16 s (bands at 112 k-points) to 31 s (bands at 783 k-points) on 16 vCPUs (AMD EPYC), summing to 1.9 min.", "BoltzTraP2, band interpolation and Boltzmann transport, 3 runs (11 atoms, 8 bands): from 2 s (112 irreducible k-points) to 4 s (783 irreducible k-points) on 4 vCPUs (Intel Xeon), summing to 9 s.", "Together these used 30 vCPU-minutes."]}}